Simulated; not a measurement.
{"reaction": "Ta(CH3O)2F3 + CH3OH → Ta(CH3O)3F2 + HF", "what": "Protolysis in the gas: the CH3O of CH3OH takes the place of F on Ta, and that leaves with its H.", "about": "One reaction of two uncharged molecules in the gas. The first is a precursor for atomic layer or chemical vapour deposition, a fragment of one or the product of its earlier exchanges, and the other a co-reactant, etchant, by-product or radical that it may meet. Such reactions run where doses overlap, and are only analogues of those on a surface. The reaction was listed by rule, so the same pair may react faster in another way, and its molecules may never have been made. Each is taken as a monomer, though some, such as BH3 and many of Al's, dimerise. Formulas show which atoms are joined, and no multiple bonds.", "method": {"program": "PySCF 2.15.1, in Gaussian basis sets with density fitting. Elements beyond Kr have scalar-relativistic core potentials, and lighter ones no relativity.", "search": "The learned potential OrbMol-v2 searched each molecule's shapes, conformers and spins. It sought the path from random guesses with the bonds half made, and by drawing the free molecules together, and followed each saddle down on both sides. Isomers of one complex are taken to interconvert freely.", "structures": "The lowest few forms of each molecule and the lowest path's saddles were relaxed in ωB97X-D3(BJ), in def2-TZVP with def2-SVP on C and H. So were that path's intermediates, and the reactants' complex and the deepest one where the potential binds them by over 34 kJ/mol, in one whole spin. That functional also gave the harmonic vibrations (by finite differences), the dipoles, the Mayer bond orders and the Hirshfeld charges, whose free atoms are spherical, spin-restricted Hartree–Fock ones.", "energies": "Single points on those structures in def2-TZVPD, with no counterpoise correction. ωB97M-V is the main method, and each molecule has the spin that is lowest in it. Open shells are unrestricted, and so is a singlet saddle, pair's complex or molecule with a partly filled d shell, where ωB97X-D3(BJ) finds that lower. Those states were tested for stability only in that functional, from which the others start. The d⁰ molecules of Cr, Ru and Os were tested too, unless a doubt says otherwise, but are taken as open shells only where all four functionals prefer that by 8 kJ/mol or more, since exact exchange favours it. Other singlet molecules are restricted and untested. r²SCAN has no exact exchange, and usually puts barriers too low. Spin–orbit coupling is left out, but for the levels of free O, OH and halogen atoms, which are from separate first-order PBE0 runs in our DFT code.", "CCSD(T)": "On restricted Hartree–Fock orbitals with a frozen core, in def2-TZVPP, plus MP2's change on going to def2-QZVPP. It isn't extrapolated to a complete basis. Transition metals' outer s and p shells, and the d shells of Ga to Br and In to I, are correlated in these valence bases with no counterpoise correction, which overbinds their saddles and complexes (by up to 26 kJ/mol, or 39%, in a few tests in MP2).", "thermal_terms": "Ideal gases at 1 bar, of rigid rotors with unscaled harmonic vibrations, each in one conformer. The entropy of modes under about 100 cm⁻¹ is damped by Grimme's formula. All the methods share these terms.", "rates": "Transition-state theory from the free reactants over each saddle, with Eckart's tunnelling. That is in series with their meeting, as hard spheres 5 Å across, and with the products' parting, by detailed balance with such a meeting (or for a single product, with its falling apart at kT/h). They're forward rates, in the limit of high pressure, with any complex in a steady state. An error of 10 kJ/mol changes one eightfold at 300 °C. The shared entropies' error can be tenfold too, and isn't in the spread."}, "known_errors": ["Against measurements on small molecules, ωB97M-V missed three of our five marks. Its reaction enthalpies are off by 7 kJ/mol on average (8%) in 27 cases with no transition metal, which passed, and by 20 (24%) in 14 with one, which missed. Its 16 rates of abstraction are off threefold on average, which passed. Its 12 other rates are off twentyfold, and their changes between like cases by 106%, which missed. The worst are its only two of transition metals: Ti(NMe2)4 with NH3 is ten million times too slow, for no known reason, and Fe(CO)4 with H2, which changes spin, 20,000 times too fast. Its 20 activation energies are off by 7 kJ/mol (42%), which missed. In that order CCSD(T), which lacks that Ti case, is off by 6%, 16%, elevenfold, eightfold and 21%. Four more cases have no calculated rate. Nearly all the rates are of silanes and germanes, and none is of Mo, W, Ru, Rh or Ir, nor of an exchange between centres, a silylation, an addition to an oxo or a transfer of O.", "In 47 random cases with a rate, most of them small, a separate search from other random starts gave one over ten times higher in 1 (2%), by 300,000 times, and over ten times lower in 2.", "DFT refines only the potential's lowest saddle for a stage, unless that fails. "], "molecules": {"Ta(CH3O)2F3": {"spin": "singlet", "reacting_bonds": ["Ta–F 1.92 Å, order 0.92"], "charges_e": ["Ta +0.94"], "dipole_D": 3.81, "symmetry_number": 1}, "CH3OH": {"spin": "singlet", "reacting_bonds": ["H–O 0.96 Å, order 0.98"], "dipole_D": 1.78, "symmetry_number": 1}, "Ta(CH3O)3F2": {"spin": "singlet", "reacting_bonds": ["Ta–O 1.88 Å, order 1.13"], "charges_e": ["Ta +0.90"], "dipole_D": 2.66, "symmetry_number": 1}, "HF": {"spin": "singlet", "reacting_bonds": ["H–F 0.93 Å, order 0.97"], "dipole_D": 1.9, "symmetry_number": 1}}, "reaction_enthalpy_at_298_K_kJ_mol": {"ωB97M-V": 28.2, "PW6B95-D3(BJ)": 24.1, "PBE0-D3(BJ)": 24.4, "r²SCAN-D4": 28.8, "CCSD(T)": 20.7, "range": "8.1 kJ/mol, 32% of their mean size", "signs": "agree"}, "of_which_zero_point_kJ_mol": -5.9, "reaction_entropy_at_298_K_J_mol_K": -20.9, "ωB97M-V_reaction_free_energy_at_1_bar_kJ_mol": {"100 °C": 36.6, "200 °C": 39.3, "300 °C": 42.1, "400 °C": 44.8}, "paths": [{"whole_spin": "singlet", "tries": 76, "path": "The lowest found. A lower one may exist.", "stages": [{"no_barrier": "On the potential the free products can fall together into the reactants' complex with no barrier. ωB97X-D3(BJ) single points at 20 places on that approach, from +2 to -132 kJ/mol over those molecules in their lowest spins, show none over 4 kJ/mol, though one between two of them wouldn't show, and that functional and basis tend to bind more than ωB97M-V does."}], "lowest_complexes_found": [{"what": "the reactants' complex", "enthalpy_over_the_free_reactants_at_298_K_kJ_mol": {"ωB97M-V": -88.9, "PW6B95-D3(BJ)": -84.4, "PBE0-D3(BJ)": -81.7, "r²SCAN-D4": -89.0, "range": "7.3 kJ/mol, 8% of their mean size", "signs": "agree"}, "entropy_at_298_K_J_mol_K": -163.2, "parting": ["Ta–F 1.93 Å, order 0.90", "H–O 0.97 Å, order 0.94"], "forming": ["Ta–O 2.29 Å, order 0.34", "H–F 2.22 Å, order 0.00"], "charge_on_the_first_reactants_atoms_e": -0.23}]}], "rates": {"no_saddle": "The methods enter only by the reaction's free energy, so their agreement says nothing of the rate's error.", "°C": [100, 200, 300, 400], "log10_rate_constant_cm3_per_molecule_and_s": {"ωB97M-V": [-14.4, -13.6, -13.0, -12.6], "PW6B95-D3(BJ)": [-13.8, -13.1, -12.7, -12.3], "PBE0-D3(BJ)": [-13.9, -13.2, -12.7, -12.3], "r²SCAN-D4": [-14.5, -13.7, -13.1, -12.7], "CCSD(T)": [-13.4, -12.8, -12.4, -12.1], "range": [1.1, 0.9, 0.7, 0.6]}, "ωB97M-V_log10_chance_per_collision": [-5.0, -4.2, -3.7, -3.4], "ωB97M-V_limited_at_300_°C_by": "the products' parting, so this is only a ceiling, and the need to line up can make the real rate far lower"}, "run_times": ["search over shapes, conformers and spins, with the learned potential OrbMol-v2, 4 runs (2 to 18 atoms): 12 to 68 s each on 4 vCPUs (AMD EPYC, Intel Xeon).", "ωB97X-D3(BJ) relaxations and vibrations, and single points in four functionals, in PySCF, 2 runs (14 to 18 atoms): 1,524 to 2,375 s each on 8 vCPUs (AMD EPYC).", "ωB97X-D3(BJ) relaxations and vibrations, and single points in four functionals, in PySCF, 2 runs (2 to 6 atoms): 10 to 31 s each on 4 vCPUs (AMD EPYC).", "search for a reaction's path, with the learned potential OrbMol-v2 (20 atoms): 683 s on 16 vCPUs (AMD EPYC).", "ωB97X-D3(BJ) single points along a path, in PySCF (20 atoms): 315 s on 16 vCPUs (AMD EPYC).", "ωB97X-D3(BJ) relaxation of a complex, its vibrations, and single points in four functionals, in PySCF (20 atoms): 1,502 s on 16 vCPUs (AMD EPYC).", "CCSD(T) in a triple-zeta basis, and MP2 in that and a quadruple-zeta one, in PySCF, 2 runs (14 to 18 atoms): 3,178 to 9,720 s each on 32 vCPUs (AMD EPYC).", "CCSD(T) in a triple-zeta basis, and MP2 in that and a quadruple-zeta one, in PySCF, 2 runs (2 to 6 atoms): 4 to 21 s each on 4 vCPUs (AMD EPYC)."]}